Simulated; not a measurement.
{"formula": "YGeF7", "space_group": "P2_1/c", "property": "phonon spectrum", "method": {"name": "harmonic phonons by finite displacements in r²SCAN", "program": "The DFT code for the forces and phonopy 4.13 for the interpolation, with our own scripts for the force constants and sums", "known_error": "In our tests of r²SCAN on insulators without moments, the highest optical frequency at Γ, without any longitudinal shift, was typically 1.3% from the measured one (91 crystals) and the entropy at 298 K 1.2% (62), with nine in ten within about 6 and 4%, but one soft polar mode was 30% too low."}, "notes": ["The force constants are from frozen waves at 8 distinct wavevectors, on a superlattice that is at least 10 Å across.", "The LO–TO splitting is from Born charges and ε∞ found by perturbation theory with r²SCAN.", "The optical frequencies at Γ are without the shift of the longitudinal modes.", "The sums over the modes are given whether or not the crystal survives to each temperature, and leave out anharmonicity and thermal expansion.", "An instability between the calculated wavevectors could be missed, as could a weak one to a uniform strain.", "The Debye temperature is that of a Debye spectrum with the same mean frequency, and can lie far from the usual one, which rests on the sound waves.", "The dispersion's lines are in the reciprocal axes of the conventional cell, and run from Γ up to the wave that doubles the primitive cell. A point with * is interpolated, which is least sure for the lowest branches, and can make a real mode imaginary. At ζ = 0 the longitudinal modes have their shift for that direction. Only the lowest and the highest modes are listed, and … stands for the rest.", "Wavevectors q are in the reciprocal axes of the conventional cell.", "The remaining notes are on the crystal's structure and ground state.", "The gap of a halide in r²SCAN is typically 25 to 35% too narrow, by our tests."], "caution": "The crystal's structure or ground state is in some doubt; see the notes after the results.", "values": {"has_imaginary_modes": false, "highest_frequency_cm-1": 696, "optical_frequencies_at_gamma_cm-1": [77, 83, 86, 88, 90, 98, 101, 105, 106, 109, 114, 117, 119, 127, 127, 133, 139, 142, 145, 154, 160, 163, 170, 170, 170, 175, 180, 185, 186, 187, 190, 198, 202, 202, 204, 206, 215, 216, 226, 227, 232, 233, 239, 240, 241, 242, 245, 245, 260, 265, 277, 283, 290, 304, 305, 319, 320, 323, 324, 328, 329, 331, 333, 336, 341, 342, 344, 347, 349, 352, 356, 356, 361, 363, 374, 374, 388, 412, 413, 448, 466, 469, 476, 477, 483, 486, 487, 494, 581, 582, 584, 584, 586, 593, 593, 596, 600, 608, 612, 656, 660, 668, 674, 682, 695], "highest_longitudinal_frequency_at_gamma_cm-1": 696, "frequencies_at_zone_boundary_cm-1": {"q = (1/2, 0, 0)": [48, 54, 69, 70, 81, 84, 87, 96, 103, 105, 106, 109, 111, 117, 118, 118, 122, 128, 129, 131, 140, 145, 147, 149, 158, 163, 165, 166, 172, 183, 184, 185, 186, 186, 202, 203, 205, 210, 212, 219, 220, 223, 226, 229, 232, 238, 239, 243, 244, 252, 254, 257, 277, 282, 284, 290, 308, 312, 314, 317, 327, 329, 329, 329, 332, 333, 336, 339, 344, 346, 349, 351, 354, 358, 359, 366, 370, 372, 376, 379, 413, 413, 458, 461, 476, 478, 482, 483, 498, 502, 516, 519, 582, 583, 590, 590, 593, 595, 604, 608, 658, 660, 661, 661, 673, 673, 679, 680], "q = (0, 0, 1/2)": [56, 56, 63, 63, 77, 77, 86, 86, 98, 98, 104, 104, 109, 109, 118, 118, 122, 122, 136, 136, 146, 146, 155, 155, 160, 160, 164, 164, 174, 174, 190, 190, 192, 192, 200, 200, 206, 206, 212, 212, 220, 220, 235, 235, 238, 238, 242, 242, 252, 252, 265, 265, 282, 282, 290, 290, 306, 306, 318, 318, 324, 324, 328, 328, 334, 334, 338, 338, 340, 340, 348, 348, 356, 356, 363, 363, 374, 374, 381, 381, 412, 412, 454, 454, 476, 476, 480, 480, 482, 482, 532, 532, 587, 587, 588, 588, 592, 592, 596, 596, 655, 655, 661, 661, 672, 672, 693, 693], "q = (1/2, 1/2, 0)": [63, 63, 81, 81, 87, 87, 99, 99, 106, 106, 113, 113, 120, 120, 125, 125, 135, 135, 141, 141, 146, 146, 155, 155, 161, 161, 164, 164, 175, 175, 182, 182, 192, 192, 195, 195, 205, 205, 217, 217, 220, 220, 228, 228, 235, 235, 238, 238, 247, 247, 248, 248, 275, 275, 288, 288, 304, 304, 315, 315, 322, 322, 328, 328, 335, 335, 338, 338, 343, 343, 351, 351, 355, 355, 366, 366, 376, 376, 394, 394, 433, 433, 442, 442, 474, 474, 484, 484, 492, 492, 576, 576, 582, 582, 586, 586, 596, 596, 599, 599, 610, 610, 660, 660, 662, 662, 686, 686], "q = (1/2, 0, 1/2)": [69, 69, 70, 70, 88, 88, 95, 95, 96, 96, 99, 99, 112, 112, 117, 117, 121, 121, 138, 138, 142, 142, 144, 144, 162, 162, 169, 169, 175, 175, 184, 184, 190, 190, 199, 199, 212, 212, 214, 214, 224, 224, 227, 227, 232, 232, 241, 241, 245, 245, 250, 250, 280, 280, 294, 294, 311, 311, 316, 316, 324, 324, 331, 331, 332, 332, 339, 339, 346, 346, 347, 347, 356, 356, 364, 364, 372, 372, 377, 377, 413, 413, 467, 467, 479, 479, 481, 481, 484, 484, 522, 522, 586, 586, 588, 588, 597, 597, 601, 601, 656, 656, 661, 661, 672, 672, 686, 686], "q = (1/2, 1/2, 1/2)": [75, 75, 78, 78, 92, 92, 104, 104, 106, 106, 111, 111, 119, 119, 121, 121, 131, 131, 142, 142, 144, 144, 159, 159, 160, 160, 165, 165, 172, 172, 179, 179, 191, 191, 192, 192, 213, 213, 215, 215, 218, 218, 226, 226, 236, 236, 237, 237, 250, 250, 251, 251, 276, 276, 286, 286, 305, 305, 310, 310, 321, 321, 323, 323, 336, 336, 342, 342, 346, 346, 347, 347, 360, 360, 366, 366, 384, 384, 386, 386, 436, 436, 436, 436, 477, 477, 480, 480, 523, 523, 527, 527, 588, 588, 589, 589, 592, 592, 594, 594, 653, 653, 654, 654, 666, 666, 666, 666], "q = (0, 1/2, 0)": [82, 82, 91, 91, 96, 96, 103, 103, 106, 106, 114, 114, 118, 118, 123, 123, 131, 131, 143, 143, 146, 146, 147, 147, 156, 156, 163, 163, 170, 170, 182, 182, 191, 191, 194, 194, 210, 210, 216, 216, 221, 221, 224, 224, 235, 235, 243, 243, 245, 245, 253, 253, 277, 277, 285, 285, 308, 308, 315, 315, 318, 318, 320, 320, 336, 336, 338, 338, 344, 344, 346, 346, 363, 363, 373, 373, 376, 376, 386, 386, 433, 433, 442, 442, 482, 482, 488, 488, 498, 498, 533, 533, 582, 582, 593, 593, 598, 598, 606, 606, 642, 642, 660, 660, 661, 661, 668, 668], "q = (0, 1/2, 1/2)": [88, 88, 89, 89, 95, 95, 104, 104, 108, 108, 108, 108, 116, 116, 124, 124, 135, 135, 138, 138, 144, 144, 148, 148, 161, 161, 162, 162, 175, 175, 179, 179, 193, 193, 195, 195, 208, 208, 211, 211, 222, 222, 223, 223, 236, 236, 241, 241, 247, 247, 247, 247, 278, 278, 285, 285, 309, 309, 311, 311, 317, 317, 321, 321, 331, 331, 337, 337, 348, 348, 355, 355, 367, 367, 368, 368, 378, 378, 381, 381, 436, 436, 437, 437, 481, 481, 482, 482, 517, 517, 521, 521, 588, 588, 589, 589, 599, 599, 600, 600, 654, 654, 655, 655, 663, 663, 664, 664]}, "dispersion_cm-1": {"(ζ, 0, 0)": {"ζ = 0": [0, 0, 0, 77, 83, 86, 88, 90, 98, 102, 105, 106, 109, 117, 118, 119, 127, "…", 668, 674, 682, 694, 695], "ζ = 1/4*": [29, 31, 64, 79, 83, 85, 86, 93, 94, 99, 101, 107, 115, 116, 118, "…", 666, 673, 676, 688, 690], "ζ = 1/2": [48, 54, 69, 70, 81, 84, 87, 96, 103, 105, 106, 109, 111, 117, 118, 118, "…", 661, 661, 673, 673, 679, 680]}, "(0, ζ, 0)": {"ζ = 0": [0, 0, 0, 77, 83, 86, 88, 90, 98, 101, 105, 106, 109, 114, 117, 119, 127, 127, "…", 668, 674, 680, 682, 695], "ζ = 1/4*": [46, 65, 69, 83, 86, 87, 96, 99, 100, 107, 113, 117, 117, 119, 123, "…", 663, 666, 669, 675, 679], "ζ = 1/2": [82, 82, 91, 91, 96, 96, 103, 103, 106, 106, 114, 114, 118, 118, 123, 123, 131, 131, 143, 143, 146, 146, 147, 147, 156, 156, 163, 163, 170, 170, "…", 606, 606, 642, 642, 660, 660, 661, 661, 668, 668]}, "(0, 0, ζ)": {"ζ = 0": [0, 0, 0, 77, 83, 86, 88, 90, 98, 102, 105, 106, 109, 114, 117, 119, 127, "…", 668, 674, 682, 692, 695], "ζ = 1/4*": [30, 32, 44, 75, 81, 86, 88, 90, 95, 95, 106, 106, 110, 112, 116, "…", 669, 674, 676, 692, 694], "ζ = 1/2": [56, 56, 63, 63, 77, 77, 86, 86, 98, 98, 104, 104, 109, 109, 117, 117, 122, 122, 136, 136, 146, 146, 155, 155, 160, 160, 164, 164, 174, 174, "…", 596, 596, 655, 655, 661, 661, 672, 672, 693, 693]}}, "density_of_states": {"bin_width_cm-1": 40, "percent_of_modes": [0, 2, 11, 10, 10, 11, 6, 7, 11, 6, 2, 3, 4, 1, 6, 2, 6, 1]}, "mean_frequency_cm-1": 312, "mean_frequency_by_element_cm-1": {"Y": 199, "Ge": 322, "F": 326}, "debye_temperature_of_the_mean_frequency_K": 598, "widest_gap_cm-1": 18, "branch_groups": [{"branches": 80, "range_cm-1": [0, 394], "kinetic_energy_percent": {"F": 74, "Y": 14, "Ge": 11}}, {"branches": 28, "range_cm-1": [412, 696], "kinetic_energy_percent": {"F": 88, "Ge": 10}}], "zero_point_energy_meV_per_atom": 57.9, "vibrational_free_energy_meV_per_atom": {"50 K": 58, "100 K": 56, "200 K": 46, "298 K": 27, "600 K": -68, "1000 K": -250}, "vibrational_entropy_J_per_K_mol_atoms": {"50 K": 1.4, "100 K": 5.5, "200 K": 14.5, "298 K": 21.9, "600 K": 37.3, "1000 K": 49.6}, "isochoric_heat_capacity_J_per_K_mol_atoms": {"50 K": 3.3, "100 K": 9.2, "200 K": 16.7, "298 K": 20.2, "600 K": 23.5, "1000 K": 24.4}, "isochoric_specific_heat_at_298_K_J_per_g_K": 0.617, "mean_on_site_force_constant_N_per_m": {"Y": 258, "Ge": 600, "F": 154}, "rms_displacement_along_one_axis_at_298_K_Å": {"Y": 0.071, "Ge": 0.069, "F": 0.107}, "rms_displacement_along_one_axis_at_0_K_Å": {"Y": 0.035, "Ge": 0.034, "F": 0.062}, "rms_displacement_by_axis_at_298_K_Å": {"Y": {"a": 0.067, "b": 0.073, "c": 0.071}, "Ge": {"a": 0.07, "b": 0.072, "c": 0.067}, "F": {"a": 0.107, "b": 0.111, "c": 0.106}}}, "structure": {"cell": {"a": 8.625, "b": 5.324, "c": 11.562, "beta": 118.06}, "sites": [["Y", "4e", 0.189, 0.2391, 0.2636], ["Ge", "4e", 0.2746, 0.7423, 0.0428], ["F", "4e", 0.0352, 0.606, 0.7258], ["F", "4e", 0.0394, 0.7383, 0.9526], ["F", "4e", 0.2612, 0.5531, 0.1678], ["F", "4e", 0.2724, 0.0182, 0.1315], ["F", "4e", 0.2827, 0.042, 0.4604], ["F", "4e", 0.2923, 0.5665, 0.4217], ["F", "4e", 0.4904, 0.2301, 0.3635]], "relaxed_in": "r²SCAN", "starting_structure": "a guess, made by putting other elements into another crystal's structure, and relaxing or resizing it with learned potentials"}, "ground_state": {"method": "r²SCAN", "program": "dft", "energy_above_hull_meV_per_atom": 0, "magnetic_order": "none"}, "notes_on_the_results": {"notes": ["The zone's boundary is listed only where a wave doubles the cell. The softest mode there has 42% of its kinetic energy on F, 34% on Y and 24% on Ge, and moves the atoms mostly along b.", "The remaining notes are on the crystal's structure and ground state.", "Learned potentials relaxed some other structures of this formula and put them higher, and DFT didn't calculate them, so one may still be lower."]}, "run_times": {"this_property": ["r²SCAN single point, 247 runs: from 8 s (36 atoms, 32 k-points) to 50 s (72 atoms, 16 k-points) on 16 vCPUs, summing to 89 min.", "r²SCAN DFPT permittivity and Born charges with their ground state (36 atoms, 24 k-points, further k-points of its own for the field's response): 23 s on 16 vCPUs (AMD EPYC).", "phonopy, phonon spectrum and thermal properties from given force constants (36 atoms): 35 s on 4 vCPUs (Intel Xeon).", "phonopy, phonon density of states from given force constants (36 atoms): 9 s on 4 vCPUs (Intel Xeon).", "phonopy, phonon dispersion from given force constants (36 atoms): 2 s on 4 vCPUs (Intel Xeon).", "Together these used 24 vCPU-hours."]}}